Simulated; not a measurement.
{"formula": "Nb3Mn3Ge2Si", "space_group": "P-62m", "property": "altermagnetism and spin splitting", "method": {"name": "r²SCAN", "program": "dft", "known_error": "Its classing of a given order agreed with a second analysis for all 137 antiferromagnets in our tests, so it is as sure as the calculated order and structure."}, "notes": ["The remaining notes are on the crystal's structure and ground state.", "A non-collinear magnetic order, of which none was calculated, may be lower.", "r²SCAN can give a metal moments that are too large, or that the real one lacks, and can choose the wrong order.", "r²SCAN's large moments on Mn made several metals' volumes over 5% too large in our tests."], "caution": "The crystal's structure or ground state is in some doubt; see the notes after the results.", "values": {"is_altermagnet": false, "largest_spin_moment_within_a_sphere_μB": 3.18}, "structure": {"cell": {"a": 6.592, "c": 3.607}, "sites": [["Nb", "3f", 0.4076, 0, 0], ["Mn", "3g", 0.7564, 0, 0.5], ["Ge", "2d", "1/3", "2/3", 0.5], ["Si", "1a", 0, 0, 0]], "relaxed_in": "r²SCAN", "starting_structure": "a guess, made by putting other elements into another crystal's structure, and relaxing or resizing it with learned potentials"}, "ground_state": {"method": "r²SCAN", "program": "dft", "energy_above_hull_meV_per_atom": 0, "magnetic_order": "antiferromagnetic"}, "notes_on_the_results": {"notes": ["In the calculated order, spins are parallel out to 3.61 Å, and opposed in 2/3 of the Mn–Mn pairs at 4.41 Å and in none at 4.55 Å. The real crystal's pattern can be another.", "It isn't an altermagnet, since a translation takes one spin's atoms to the other's, which makes the two spins' bands the same at every k-point. None of the orders that were searched is one.", "The remaining notes are on the crystal's structure and ground state.", "In its magnetic order, a distortion shifts atoms by up to 0.02 Å, which is averaged out in the structure that is given."]}}